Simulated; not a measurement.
{"property": "energy of slip along a plane", "host": "GaP", "host_structure": "zinc-blende", "slip": "slip by 1/2[1 -1 0] on (1 1 0)", "series": ["The slip by 1/2[1 -1 0] on (1 1 0) in zinc-blende crystals", "Slip in zinc-blende GaP"], "definition": "It's the generalised stacking-fault energy: the excess over the perfect crystal, for each unit of area, as the crystal above a plane slips on that below. Its highest value is the unstable fault energy, and isn't a dislocation's Peierls barrier. On the straight path the atoms and the cell relax only along the normal. Its second half mirrors its first. On the free path they also relax sideways, at right angles to the vector. No atom relaxes along the vector, and the plane keeps its smallest cell, so a lower route may exist.", "method": "r²SCAN, with plane waves and PAW, in a leaning periodic cell of 22 atoms with no vacuum, and one slip plane in its 21 Å. The learned potential PET-MAD mapped 143 shifts, up to 1.4 Å to either side of the straight path. Its lowest route gave the free path's starts. The plane waves faded out smoothly about a cutoff of 360 eV, with Gaussian smearing of 0.05 eV, and energies are taken to zero width. It was relaxed on 7×5×1 (generalised) k-points, and its energy is on 12×9×1 (generalised). The DFT code's search for lower electronic states ran on each final structure, and included magnetic ones. HSE06, PBEsol and LDA repeated the highest points as single points on r²SCAN's structures, at 300, 300 and 300 eV. The structures were scaled by 0.998 for PBEsol and 0.989 for LDA, which brings the pure host to that functional's own volume. HSE06 took the coarser mesh, and its energies add r²SCAN's change from that to the finer one. There is no spin–orbit coupling, and no vibration or temperature. Neighbours are listed out to 2.88 Å, or to 1.22 times the nearest one's distance if that is more.", "known_errors": "The energy of slip hasn't been checked against measurements. Cells half as long again moved six curves' tops by 0.3% on average. A search on a wider grid, with about four times the points, found no lower unbroken path for any of 20 curves drawn at random.", "geometry_r2SCAN": {"vector_in_the_printed_cells_ang": [3.855, 0.0, 0.0], "its_length_ang": 3.855, "gap_between_the_atomic_planes_ang": 1.928}, "straight_path": {"highest_energy_mJ_per_m2": {"r2SCAN": 1926, "HSE06": 1918, "PBEsol": 1722, "LDA": 1800}, "agreement": "The methods agree on the sign. They span 204, or 11% of their mean size.", "its_share_of_the_vector": 0.5, "steepest_slope_r2SCAN_GPa": 16.72, "curve_r2SCAN": {"share_of_the_vector": [0.071, 0.143, 0.214, 0.286, 0.357, 0.429, 0.5], "energy_mJ_per_m2": [57.6, 232, 523, 920, 1375, 1769, 1926], "restoring_stress_GPa": [4.2, 8.46, 12.64, 15.94, 16.36, 11.1, 0.0], "expansion_along_the_normal_ang": [-0.01, -0.03, -0.07, -0.11, -0.12, -0.06, 0.05], "gap_on_the_mesh_eV": [1.8, 1.66, 1.44, 1.12, 0.7, 0.36, 0.4], "shortest_distance_across_the_plane_ang": ["Ga–P 2.37", "P–Ga 2.39", "P–Ga 2.44", "Ga–P 2.51", "Ga–P 2.65", "Ga–P 2.86", "Ga–P 3.11"]}, "at_the_highest_point_r2SCAN": {"on_the_coarser_mesh_mJ_per_m2": 1923, "nearest_inequivalent_atoms": [{"element": "Ga", "height_ang": -1.2, "neighbours_ang": "1 P at 2.291, 2 P at 2.368", "bader_charge_e": 0.9}, {"element": "P", "height_ang": -1.01, "neighbours_ang": "3 Ga at 2.369", "bader_charge_e": -0.9}, {"element": "P", "height_ang": 0.83, "neighbours_ang": "3 Ga at 2.369", "bader_charge_e": -0.9}, {"element": "Ga", "height_ang": 1.01, "neighbours_ang": "1 P at 2.291, 2 P at 2.368", "bader_charge_e": 0.9}, {"element": "Ga", "height_ang": 2.77, "neighbours_ang": "2 P at 2.362, 1 P at 2.371, 1 P at 2.393", "bader_charge_e": 0.89}, {"element": "P", "height_ang": 2.86, "neighbours_ang": "1 Ga at 2.291, 1 Ga at 2.354, 2 Ga at 2.362", "bader_charge_e": -0.9}], "cell_ang": [[3.855, 0.0, 0.0], [0.0, 5.452, 0.0], [0.0, -2.726, 21.251]], "atoms_ang": ["Ga 1.928 2.726 0.934", "P 0.000 4.089 0.940", "Ga 0.000 0.000 2.876", "P 1.928 1.363 2.858", "Ga 1.928 2.726 4.769", "P 0.000 4.089 4.807", "Ga 0.000 0.000 6.774", "P 1.928 1.363 6.688", "Ga 1.928 2.726 8.529", "P 0.000 4.089 8.714", "Ga 1.928 0.000 10.742", "P 0.000 1.363 10.557", "Ga 0.000 2.726 12.498", "P 1.928 -1.363 12.584", "Ga 1.928 0.000 14.503", "P 0.000 1.363 14.465", "Ga 0.000 2.726 16.395", "P 1.928 -1.363 16.413", "Ga 1.928 0.000 18.338", "P 0.000 1.363 18.331", "Ga 0.000 2.726 20.261", "P 1.928 -1.363 20.261"]}}, "free_path": {"highest_energy_mJ_per_m2": {"r2SCAN": 1706, "HSE06": 1675, "PBEsol": 1658, "LDA": 1785}, "agreement": "The methods agree on the sign. They span 127, or 7% of their mean size.", "its_share_of_the_vector": 0.5, "curve_r2SCAN": {"share_of_the_vector": [0.071, 0.143, 0.214, 0.286, 0.357, 0.429, 0.5, 0.571, 0.643, 0.714, 0.786, 0.857, 0.929], "energy_mJ_per_m2": [53.6, 227, 512, 896, 1338, 1685, 1706, 1685, 1338, 896, 512, 227, 53.6], "restoring_stress_GPa": [4.2, 8.36, 12.3, 15.38, 16.16, 2.07, 0.0, -2.07, -16.16, -15.38, -12.3, -8.36, -4.2], "expansion_along_the_normal_ang": [-0.01, -0.02, -0.05, -0.09, -0.12, 0.64, 0.92, 0.64, -0.12, -0.09, -0.05, -0.02, -0.01], "move_to_the_side_ang": [-0.01, -0.01, 0.0, -0.01, -0.01, 0.0, 0.0, 0.0, -0.01, -0.01, 0.0, -0.01, -0.01], "gap_on_the_mesh_eV": [1.8, 1.67, 1.45, 1.09, 0.63, 1.03, 1.04, 1.03, 0.63, 1.09, 1.45, 1.67, 1.8], "shortest_distance_across_the_plane_ang": ["P–Ga 2.37", "P–Ga 2.39", "P–Ga 2.42", "P–Ga 2.48", "P–Ga 2.59", "P–P 3.56", "P–P 3.70", "P–P 3.56", "P–Ga 2.59", "P–Ga 2.48", "P–Ga 2.42", "P–Ga 2.39", "P–Ga 2.37"]}, "at_the_highest_point_r2SCAN": {"on_the_coarser_mesh_mJ_per_m2": 1704, "nearest_inequivalent_atoms": [{"element": "Ga", "height_ang": -2.07, "neighbours_ang": "3 P at 2.317", "bader_charge_e": 0.86}, {"element": "P", "height_ang": -1.53, "neighbours_ang": "2 Ga at 2.316, 1 Ga at 2.365", "bader_charge_e": -0.82}, {"element": "P", "height_ang": 0.99, "neighbours_ang": "2 Ga at 2.317, 1 Ga at 2.364", "bader_charge_e": -0.82}, {"element": "Ga", "height_ang": 1.53, "neighbours_ang": "3 P at 2.318", "bader_charge_e": 0.86}, {"element": "Ga", "height_ang": 3.01, "neighbours_ang": "3 P at 2.361, 1 P at 2.386", "bader_charge_e": 0.89}, {"element": "P", "height_ang": 3.1, "neighbours_ang": "1 Ga at 2.319, 2 Ga at 2.360, 1 Ga at 2.381", "bader_charge_e": -0.91}], "cell_ang": [[3.855, 0.0, 0.0], [0.0, 5.452, 0.0], [0.0, -2.721, 22.126]], "atoms_ang": ["Ga 1.928 2.687 0.460", "P 0.000 4.049 0.463", "Ga 0.000 -0.046 2.398", "P 1.928 1.318 2.383", "Ga 1.928 2.690 4.297", "P 0.000 4.058 4.335", "Ga 0.000 -0.062 6.315", "P 1.928 1.297 6.228", "Ga 1.928 3.005 7.796", "P 0.000 4.167 8.340", "Ga 1.928 0.286 11.398", "P 0.000 1.451 10.855", "Ga 0.000 2.671 12.880", "P 1.928 -1.422 12.966", "Ga 1.928 -0.031 14.898", "P 0.000 1.338 14.860", "Ga 0.000 2.685 16.796", "P 1.928 -1.403 16.812", "Ga 1.928 -0.034 18.735", "P 0.000 1.328 18.731", "Ga 0.000 2.690 20.660", "P 1.928 -1.399 20.661"]}}, "perfect_crystal_r2SCAN": {"space_group": "F-43m (216)", "unstrained_cell_to_which_the_indices_refer": {"a_ang": 5.452, "b_ang": 5.452, "c_ang": 5.452, "alpha": 90.0, "beta": 90.0, "gamma": 90.0}, "bulk_modulus_at_fixed_shape_and_sites_GPa": 88, "unstrained_gap_eV": 1.85, "atoms": [{"element": "Ga", "neighbours_ang": "4 P at 2.361", "bader_charge_e": 0.92}, {"element": "P", "neighbours_ang": "4 Ga at 2.361", "bader_charge_e": -0.92}]}, "run_times": ["r²SCAN relaxation of the perfect crystal, in the DFT code (2 atoms): 7 s on 8 vCPUs (AMD EPYC).", "a search of paths of slip on the learned potential PET-MAD (14 atoms): 25 s on 16 vCPUs (AMD EPYC).", "r²SCAN single points of the perfect crystal, in the DFT code (22 atoms): 160 s on 8 vCPUs (Intel Xeon).", "r²SCAN relaxations and single points along a slip, in the DFT code, 3 runs (22 atoms): 350 to 1,191 s each on 16 vCPUs (Intel Xeon, Intel Xeon 6975P-C).", "HSE06 single points on r²SCAN's structures, in the DFT code (22 atoms): 302 s on 16 vCPUs (AMD EPYC).", "PBEsol search for the perfect crystal's volume, in the DFT code (2 atoms): 5 s on 8 vCPUs (AMD EPYC).", "PBEsol single points on r²SCAN's structures, in the DFT code (22 atoms): 103 s on 16 vCPUs (AMD EPYC 9755).", "LDA search for the perfect crystal's volume, in the DFT code (2 atoms): 5 s on 8 vCPUs (AMD EPYC).", "LDA single points on r²SCAN's structures, in the DFT code (22 atoms): 70 s on 16 vCPUs (Intel Xeon)."]}